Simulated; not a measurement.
{"formula": "Sr2V2O7", "space_group": "Cmc2_1", "property": "Bader charges", "method": {"name": "r²SCAN, with Bader's analysis of the density", "program": "our DFT code", "known_error": "In our tests on over 100 crystals, our DFT code's and VASP's mean charges of an element differed by 0.01 e in the median, and by about 0.3 e at most, in perchlorates, where our DFT code's match a calculation with all the electrons."}, "notes": ["Sites are numbered by element in the order of the structure's list, and are given only where an element's atoms differ by 0.05 e or more.", "A Bader charge is not an oxidation state: in a salt it's usually smaller, and in an alloy it also counts how the atoms share the space.", "Our own script averages the atoms' charges, and gives any maximum of the density on a bond between two like atoms of a non-metal or metalloid to those atoms.", "The remaining notes are on the crystal's structure and ground state.", "The gap in r²SCAN is typically 20 to 30% too narrow, by our tests."], "caution": "The crystal's structure or ground state is in some doubt; see the notes after the results.", "values": {"mean_charges_e": {"Sr": 1.66, "V": 2.31, "O": -1.14}, "charges_of_unlike_sites_e": {"O1": -1.19, "O2": -1.18, "O3": -1.14, "O4": -1.02, "O5": -1.03, "O6": -1.21, "O7": -1.18}, "mean_basin_volumes_Å3": {"Sr": 15.9, "V": 6.7, "O": 13.4}}, "structure": {"cell": {"a": 3.704, "b": 25.647, "c": 5.846}, "sites": [["Sr", "4a", 0, 0.0489, 0], ["Sr", "4a", 0, 0.1983, 0.3707], ["V", "4a", 0, 0.334, 0.4077], ["V", "4a", 0, 0.4333, 0.0029], ["O", "4a", 0, 0.0556, 0.5521], ["O", "4a", 0, 0.1532, 0.9677], ["O", "4a", 0, 0.2843, 0.6091], ["O", "4a", 0, 0.3005, 0.1673], ["O", "4a", 0, 0.3826, 0.8276], ["O", "4a", 0, 0.4047, 0.3032], ["O", "4a", 0, 0.4863, 0.811]], "relaxed_in": "r²SCAN", "starting_structure": "a guess, made by putting other elements into another crystal's structure, and relaxing or resizing it with learned potentials"}, "ground_state": {"method": "r²SCAN", "program": "our DFT code", "energy_above_hull_meV_per_atom": 92, "magnetic_order": "none"}, "notes_on_the_results": {"notes": ["The remaining notes are on the crystal's structure and ground state.", "The crystal lies 92 meV per atom above another structure of this formula, in space group P4_1."]}, "run_times": {"this_property": ["Our DFT code, r²SCAN single point with Bader charges (22 atoms, 160 k-points): 71 s on 4 vCPUs (AMD EPYC)."]}}